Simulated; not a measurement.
{"series": "Adsorption of the methylchlorosilanes on Ru(0001), with a quarter layer of O in hcp hollows (2×2)", "what_changes": "the number of Cl", "about": "These values are gathered from the members' own records, and the series may have further members that aren't given here. A pair of members is compared in the methods that have both. The methods disagree on it if two put it in opposite orders, each by more than any stated margin, and it's otherwise too close to tell if one is within that margin. Signs are counted likewise. A percentage is null where the mean size is within the margin. Agreement between methods doesn't show that they're right.", "quantities": [{"quantity": "adsorption energy, in eV", "methods_and_checks": ["Plane-wave PAW DFT, with one adsorbate in a periodic slab's cell. A learned potential proposed the poses, r²SCAN+rVV10 relaxed the best, and the other functionals took its lowest structure, which they relaxed again on metals and left as it was elsewhere, so another form may be lower in them. Each value is for the lowest structure found in which the adsorbate stays whole, counted from the clean slab and the free adsorbate, and is negative for binding. A member that reacted in every start, or in effect in its lowest structure, is missing. Reactions weren't searched for and no barrier was calculated, so a member with no remark on a lower product may be only metastable too. Members can also differ in their cell, as each one's coverage shows, and unlike surfaces in their slab's thickness and in how fully they're ended."], "members": [{"member": "SiMe4", "note": "1.0 per nm²; H bonded to the surface's Ru at 2.00 Å; its class is unchecked against measurements", "r²SCAN+rVV10": -0.82, "rev-vdW-DF2": -0.65, "vdW-DF2": -0.5}, {"member": "SiMe3Cl", "note": "1.0 per nm²; Cl bonded to the surface's Ru at 2.54 Å; the search also met a lower product of a reaction, at -2.12 eV in r²SCAN+rVV10; its class is unchecked against measurements", "r²SCAN+rVV10": -1.0, "rev-vdW-DF2": -0.83, "vdW-DF2": -0.65}, {"member": "SiMe2Cl2", "note": "1.0 per nm²; Cl bonded to the surface's Ru at 2.56 Å; the search also met a lower product of a reaction, at -2.26 eV in r²SCAN+rVV10; its class is unchecked against measurements", "r²SCAN+rVV10": -0.96, "rev-vdW-DF2": -0.79, "vdW-DF2": -0.62}, {"member": "SiMeCl3", "note": "1.0 per nm²; Cl bonded to the surface's Ru at 2.60 Å; the search also met a lower product of a reaction, at -2.80 eV in r²SCAN+rVV10; its class is unchecked against measurements", "r²SCAN+rVV10": -0.87, "rev-vdW-DF2": -0.7, "vdW-DF2": -0.55}, {"member": "SiCl4", "note": "1.0 per nm²; Cl bonded to the surface's Ru at 2.61 Å; the search also met a lower product of a reaction, at -2.98 eV in r²SCAN+rVV10; its class is unchecked against measurements", "r²SCAN+rVV10": -0.79, "rev-vdW-DF2": -0.62, "vdW-DF2": -0.48}], "agreement": {"margin": 0.05, "all methods": {"on_each_member's_sign": {"agree": 5, "disagree": 0}, "on_each_pair's_order": {"agree": 7, "disagree": 0, "too_close_to_tell": 3}}, "rev-vdW-DF2 against r²SCAN+rVV10": {"on_each_member's_sign": {"agree": 5, "disagree": 0}, "on_each_pair's_order": {"agree": 7, "disagree": 0, "too_close_to_tell": 3}, "mean_difference": 0.17, "mean_absolute_difference_as_percent_of_the_mean_size": 19.1, "mean_absolute_difference_in_changes_between_members_as_percent_of_their_mean_size": 0.0}, "vdW-DF2 against r²SCAN+rVV10": {"on_each_member's_sign": {"agree": 5, "disagree": 0}, "on_each_pair's_order": {"agree": 7, "disagree": 0, "too_close_to_tell": 3}, "mean_difference": 0.328, "mean_absolute_difference_as_percent_of_the_mean_size": 36.9, "mean_absolute_difference_in_changes_between_members_as_percent_of_their_mean_size": 17.9}}}]}